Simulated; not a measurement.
{"material": "amorphous Si₇₂Al₂₈ oxide", "family": "silicate, aluminate and oxynitride glasses", "design": {"Al": 28, "Mg": 0, "Sr": 0, "La": 0, "Y": 0, "Sc": 0, "Ta": 0, "Ti": 0, "nitrogen": 0}, "nominal_atomic_percent": {"Si": 25.18, "Al": 9.79, "O": 65.03}, "method": "One small cell of this glass, which a learned potential quenched from the melt. r²SCAN in the DFT code relaxed the atoms without spin, in a cell whose volume the potential had set, and HSE06 was run on the result. A gap lies between a cell's highest filled and lowest empty levels at Γ, so tail and defect states count. The formation energy is from the elements' crystals and O₂ and N₂ molecules, with no correction. The quench is many orders of magnitude faster than any real melt's, and the glass has no hydrogen or pores, so a deposited film may be denser or lighter. This composition may crystallise or unmix when it is really melted.", "check_against_measurements": "None of these values has been checked against measurements.", "atoms_in_the_cell": {"Al": 8, "O": 52, "Si": 20}, "shows_crystalline_order": false, "formation_energy_ev_per_atom": -2.948, "r2scan_gap_ev": 4.691, "hse06_gap_ev": 5.815, "relaxation": {"converged": true, "steps": 7, "energy_change_ev": -0.094, "largest_force_left_ev_per_angstrom": 0.036}, "structure_from_the_learned_potential": {"cubic_cell_side_angstrom": 10.49, "positions_angstrom": {"Al": [[10.375, 4.527, 2.212], [8.603, 7.38, 8.019], [7.111, 2.407, 8.079], [3.178, 5.099, 9.574], [9.059, 0.793, 4.264], [1.873, 8.14, 0.384], [1.532, 10.395, 4.981], [6.433, 5.535, 8.956]], "O": [[8.568, 9.098, 9.236], [3.363, 2.179, 2.182], [2.327, 9.197, 5.802], [3.207, 3.62, 10.442], [6.056, 8.746, 3.803], [3.258, 3.675, 6.617], [1.881, 7.003, 7.099], [4.182, 9.791, 8.304], [9.704, 2.002, 5.607], [9.117, 8.088, 6.454], [5.505, 2.625, 0.834], [6.859, 3.751, 9.314], [7.099, 0.774, 8.609], [3.822, 0.997, 10.286], [9.382, 5.699, 1.344], [2.763, 6.946, 4.497], [10.095, 6.57, 8.476], [4.351, 7.742, 6.55], [9.843, 0.681, 0.062], [9.511, 1.082, 2.65], [5.912, 9.68, 10.269], [6.928, 4.762, 1.206], [4.735, 5.61, 9.094], [6.51, 8.697, 7.899], [8.598, 8.532, 3.85], [0.331, 7.428, 4.426], [1.245, 5.403, 2.866], [8.05, 2.34, 0.794], [2.347, 1.228, 4.367], [7.258, 7.172, 2.048], [4.482, 2.834, 4.565], [10.157, 0.232, 7.957], [4.833, 0.489, 3.569], [8.846, 2.621, 7.897], [7.301, 6.105, 7.423], [2.038, 6.593, 9.814], [1.737, 4.777, 8.313], [3.397, 8.915, 0.212], [9.662, 3.847, 3.674], [5.765, 2.627, 7.003], [10.296, 10.024, 4.905], [1.074, 2.309, 7.463], [7.577, 6.519, 9.91], [1.658, 7.864, 2.104], [7.391, 0.495, 4.533], [0.041, 3.082, 1.21], [0.646, 8.97, 9.896], [5.606, 4.848, 5.83], [8.305, 4.36, 5.819], [7.206, 6.492, 4.67], [0.557, 4.285, 5.977], [5.381, 10.096, 5.965]], "Si": [[10.038, 1.736, 7.35], [5.97, 10.241, 4.458], [4.298, 9.97, 9.941], [7.099, 5.456, 5.893], [1.706, 3.733, 7.01], [9.706, 8.409, 5.015], [5.072, 9.069, 7.152], [3.911, 2.374, 0.668], [6.867, 3.346, 0.461], [1.514, 6.887, 3.386], [3.749, 1.693, 3.672], [7.013, 9.761, 9.075], [7.88, 6.095, 0.995], [1.163, 6.389, 8.387], [7.242, 7.689, 3.567], [2.827, 7.683, 5.951], [9.552, 1.818, 1.221], [4.791, 3.444, 6.033], [10.019, 10.016, 9.464], [9.68, 3.724, 5.234]]}}, "structure_relaxed_by_dft": {"cubic_cell_side_angstrom": 10.49, "positions_angstrom": {"Al": [[10.402, 4.498, 2.197], [8.584, 7.348, 8.072], [7.102, 2.406, 8.082], [3.197, 5.1, 9.575], [9.045, 0.748, 4.262], [1.865, 8.15, 0.409], [1.548, 10.377, 4.931], [6.43, 5.518, 8.956]], "O": [[8.553, 9.101, 9.234], [3.359, 2.188, 2.18], [2.375, 9.195, 5.737], [3.198, 3.626, 10.444], [6.064, 8.745, 3.803], [3.253, 3.668, 6.603], [1.857, 7.062, 7.106], [4.18, 9.789, 8.316], [9.696, 1.998, 5.61], [9.124, 8.07, 6.501], [5.506, 2.644, 0.851], [6.849, 3.739, 9.318], [7.098, 0.773, 8.611], [3.834, 1.004, 10.3], [9.4, 5.676, 1.328], [2.767, 6.893, 4.511], [10.092, 6.546, 8.502], [4.343, 7.734, 6.561], [9.807, 0.693, 0.06], [9.51, 1.057, 2.66], [5.906, 9.674, 10.267], [6.903, 4.819, 1.158], [4.736, 5.629, 9.072], [6.502, 8.705, 7.889], [8.608, 8.549, 3.886], [0.333, 7.404, 4.45], [1.259, 5.382, 2.866], [8.061, 2.393, 0.849], [2.354, 1.231, 4.355], [7.321, 7.207, 2.027], [4.498, 2.824, 4.556], [10.15, 0.248, 7.963], [4.833, 0.484, 3.556], [8.844, 2.633, 7.91], [7.288, 6.092, 7.412], [2.036, 6.59, 9.822], [1.75, 4.797, 8.284], [3.382, 8.929, 0.221], [9.637, 3.843, 3.654], [5.758, 2.627, 6.995], [10.308, 10.013, 4.93], [1.069, 2.317, 7.477], [7.616, 6.53, 9.872], [1.648, 7.863, 2.132], [7.375, 0.508, 4.564], [0.082, 3.046, 1.22], [0.632, 8.98, 9.906], [5.597, 4.859, 5.81], [8.3, 4.364, 5.799], [7.229, 6.5, 4.652], [0.552, 4.272, 5.948], [5.352, 10.099, 5.962]], "Si": [[10.028, 1.752, 7.357], [5.958, 10.236, 4.459], [4.295, 9.972, 9.954], [7.096, 5.462, 5.869], [1.695, 3.737, 6.991], [9.711, 8.384, 5.054], [5.049, 9.071, 7.155], [3.92, 2.383, 0.67], [6.864, 3.363, 0.474], [1.515, 6.86, 3.401], [3.758, 1.693, 3.657], [6.996, 9.762, 9.068], [7.911, 6.101, 0.981], [1.163, 6.4, 8.398], [7.264, 7.706, 3.556], [2.83, 7.667, 5.94], [9.548, 1.819, 1.236], [4.79, 3.449, 6.017], [9.999, 10.022, 9.466], [9.672, 3.719, 5.209]]}}, "run_times": ["a learned potential's quench at 7 K/ps in LAMMPS, 4 melts to a run, 4 runs (398 to 403 atoms): 3,231 to 4,924 s each on 4 vCPUs (AMD EPYC).", "a learned potential's quench of 6 small cells in LAMMPS (80 atoms): 300 s on 4 vCPUs (AMD EPYC).", "r²SCAN relaxation, 6 runs (80 atoms): 15 to 39 s each on 16 vCPUs (AMD EPYC).", "r²SCAN single point, 6 runs (80 atoms): 5 to 17 s each on 16 vCPUs (AMD EPYC, Intel Xeon).", "HSE06 single point, 6 runs (80 atoms): 11 to 28 s each on 16 vCPUs (AMD EPYC, Intel Xeon)."]}